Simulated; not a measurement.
{"material": "F-43m GaN(110) on Ia-3 La₂O₃(110)", "family": "junctions of semiconductors and insulators", "design": {"substrate": "La2O3 Ia-3", "film": "GaN F-43m", "fit": 1}, "method": "One abrupt interface between two stoichiometric slabs in vacuum, at 0 K, with the film strained to the substrate. Indices are on the axes of each space group's standard setting. Each crystal was relaxed beforehand in r²SCAN+rVV10 in VASP. The learned potential PET-MAD ranked its faces and endings, and with D3 chose the arrangement, and but for magnetic metals and some other magnets set the film's thinning and inner displacements and each slab's far face, which DFT holds as they are. r²SCAN+rVV10 in our DFT code (PAW, 480 eV, dipole correction) relaxed up to 6 Å on each side of the interface, and the same atoms of each slab alone, for up to three pairs of endings. The values are those of the pair with the highest work of separation less the cost of its two cuts, which is the potential's less what the bare slabs gain in DFT. Band edges are those of the unstrained bulk crystals in HSE06, plus any spin–orbit shift from r²SCAN in VASP, lined up by the atoms' potentials in each slab's middle, and followed to the interface along any field there.", "check_against_measurements": {"summary": "The valence offsets were compared with published measurements on 103 pairs, whatever face was measured, and the conduction offsets on 40, many of them derived from measured gaps. They were 0.91 and 0.93 eV off (root mean square). Half of the valence offsets were within 0.38 eV, but 19 missed by over 1 eV, and the worst by 3.9 eV. Sorted afterwards, those with a face that is said to be made neutral by a partly filled plane, or with a warning of a field, did no better than predicting no change, and those with a gap of over 6 eV were about 1.2 eV off. The work and the dipole are unchecked. About a fifth of the library was added after this comparison: most of its magnets, ordered alloys and semimetals, every crystal of over 24 atoms, and those with Pr, Nd or a noble gas.", "properties": {"valence offset": {"bar": "missed, with a mean error in a change of 0.92 eV, against a bar of 0.35 and 1.76 for predicting no change", "least_change_taken_as_resolved": "0.95 eV"}, "conduction offset": {"bar": "missed, with a mean error in a change of 0.70 eV, against a bar of 0.35 and 1.42 for predicting no change", "least_change_taken_as_resolved": "0.95 eV"}}}, "known_limit": "Our DFT code often warns that a k-mesh, which is shifted off Γ, lacks the crystal's symmetry. For 107 bulk crystals with that warning, the HSE06 gaps were within 0.1 eV of VASP's. Its effect on the slabs is untested.", "warnings": ["Only those faces of La₂O₃ that have small cells were tried, so it may have one of lower energy.", "Nothing tests how far the two crystals would react in time, or whether this interface could be grown. Other faces, endings or oxygen contents can give very different values."], "caution": "Some of these results are doubtful; see the notes after them.", "substrate": {"formula": "La2O3", "space_group": "Ia-3", "lattice_lengths_A": [11.335, 11.335, 11.335], "face": "(110)", "cells_in_the_ending": 1, "outer_planes_before_relaxing": "LaO₃, La₃O₃ at 0.4 Å, La₃O₄ at 2.2 Å, LaO₂ at 2.5 Å", "on_the_relaxed_bare_face": "each element's outermost atom lies at a depth of 0.0 Å for O and 0.1 Å for La", "hse06_gap_eV": 4.91, "r2scan_rvv10_gap_without_spin_orbit_coupling_eV": 3.78, "spin_orbit_coupling_included": true, "bare_ionisation_energy_eV": 5.17, "bare_electron_affinity_eV": 0.26}, "film": {"formula": "GaN", "space_group": "F-43m", "lattice_lengths_A": [4.497, 4.497, 4.497], "face": "(110)", "cells_in_the_ending": 1, "outer_planes_before_relaxing": "GaN, GaN at 1.6 Å", "on_the_relaxed_bare_face": "each element's outermost atom lies at a depth of 0.0 Å for N and 0.2 Å for Ga", "note": "The lattice lengths are the unstrained crystal's, and the bare levels the strained film's.", "hse06_gap_eV": 3.0, "r2scan_rvv10_gap_without_spin_orbit_coupling_eV": 2.14, "spin_orbit_coupling_included": true, "bare_ionisation_energy_eV": 6.69, "bare_electron_affinity_eV": 3.69}, "fit": "6 cells of GaN(110) on 1 of La₂O₃(110), with [1-14] along [1-1-1], in 90.8 Å² and 244 atoms; the film is strained by +2.9% and +2.9% in the plane and −1.2% along its normal", "values": {"valence_offset_eV": 0.92, "conduction_offset_eV": -0.99, "work_of_separation_J_per_m2": 1.29, "shortest_distance_across_A": 1.89, "interface_dipole_eV": 2.44, "alignment": "straddling (type I), with the lower conduction edge in GaN and the higher valence edge in GaN"}, "standard_errors": {"work_of_separation_J_per_m2": 0.04, "valence_offset_eV": 0.16, "conduction_offset_eV": 0.16, "interface_dipole_eV": 0.09}, "definitions": {"valence_offset_eV": "The film's valence edge less the substrate's.", "conduction_offset_eV": "The film's conduction edge less the substrate's.", "work_of_separation_J_per_m2": "The energy to part the interface into two relaxed slabs, with the film still strained.", "shortest_distance_across_A": "The shortest distance between an atom of the substrate and one of the film.", "interface_dipole_eV": "How far joining raises the film's levels against the substrate's, from where a common vacuum level puts them.", "standard_errors": "Rough allowances for tied endings, a field in a slab, charge in r²SCAN's bands or a semimetal's gap on the k-mesh. They aren't statistical, and leave out the method's own error."}, "search": ["the learned potential PET-MAD, with D3's dispersion, relaxed 64 placings of 2 pairs of endings, and has a work of separation of 1.29 J/m² for this one", "La₂O₃ ends, before relaxing and in one cell of its face, in LaO₃, La₃O₃ at 0.4 Å, La₃O₄ at 2.2 Å, LaO₂ at 2.5 Å", "GaN ends, before relaxing and in one cell of its face, in GaN, GaN at 1.6 Å"], "other_endings": ["in the same DFT with La₂O₃ ending in La₃O₄, LaO₂ at 0.4 Å, LaO₃ at 2.0 Å, La₃O₃ at 2.4 Å, which ranks 0.07 J/m² behind: valence offset +0.60 eV, conduction offset −1.30 eV, dipole +2.26 eV and work of separation 1.22 J/m², with a bare ionisation energy of 5.04 eV for La₂O₃ and Ga–O nearest across (its joined cell's furthest atom, of O, moved 0.89 Å)", "another pair of endings ties with the first, in this ranking or in the potential's alone, so its values could have come first"], "bonding": "shortest distance across 1.89 Å (Ga–O, the film's atom first); contacts within 1.17 times their covalent radii and 0.7 Å of both atoms' shortest: Ga–O 4.4 per nm² at 1.89–1.98 Å, N–La 5.5 per nm² at 2.43–2.94 Å, Ga–La 1.1 per nm² at 3.17 Å", "structure": {"cell_A": [[9.816, 0.0, 0.0], [-3.272, 9.255, 0.0], [0.0, 0.0, 50.4]], "symbols": "La O O O La La O O O La O La O O La La O O La O La O O O La La O O O La O La O O La La O O La O La O O O La La O O O La O La O O La La O O La O La O O O La La O O O La O La O O La La O O La O La O O O La La O O O La O La O O La La O O La O Ga N Ga N Ga N Ga N Ga N Ga N Ga N Ga N Ga N Ga N Ga N Ga N Ga N Ga N Ga N Ga N Ga N Ga N Ga N Ga N Ga N Ga N Ga N Ga N Ga N Ga N Ga N Ga N Ga N Ga N Ga N Ga N Ga N Ga N Ga N Ga N Ga N Ga N Ga N Ga N Ga N Ga N Ga N Ga N Ga N Ga N Ga N Ga N Ga N Ga N Ga N Ga N Ga N Ga N Ga N Ga N Ga N Ga N Ga N Ga N Ga N Ga N Ga N Ga N Ga N Ga N Ga N Ga N Ga N Ga N Ga N Ga N", "substrate_atoms": 100, "positions_from_the_learned_potential_A": [[1.87, 5.61, 6.57], [5.87, 8.56, 6.67], [5.57, 0.93, 6.62], [4.21, 5.54, 6.75], [4.71, 3.2, 6.81], [-1.84, 7.83, 6.78], [6.94, 3.51, 7.07], [2.18, 3.46, 6.97], [-0.43, 5.98, 6.86], [7.86, 1.27, 6.97], [-0.83, 9.18, 8.29], [4.75, 7.07, 8.37], [2.24, 6.88, 8.45], [-0.58, 2.4, 8.6], [-1.57, 4.6, 8.59], [1.6, 9.25, 8.64], [7.16, 6.83, 8.69], [4.27, 2.35, 8.92], [1.77, 2.19, 8.9], [7.27, 0.12, 8.94], [-1.45, 7.96, 10.48], [7.11, 3.47, 10.51], [4.34, 5.98, 10.5], [-0.54, 5.66, 10.62], [1.82, 6.04, 10.68], [8.34, 1.43, 10.68], [2.22, 3.69, 10.75], [0.87, 8.36, 10.82], [0.89, 0.88, 10.83], [4.74, 3.62, 10.89], [4.17, 9.25, 12.36], [7.99, 4.76, 12.43], [-2.49, 7.17, 12.45], [4.06, 2.02, 12.57], [4.91, 6.94, 12.66], [1.64, 2.31, 12.66], [-0.78, 2.61, 12.75], [2.49, 6.72, 12.87], [1.82, 9.12, 12.89], [5.65, 4.64, 12.96], [8.37, 1.02, 14.44], [2.38, 3.73, 14.51], [-0.9, 5.52, 14.52], [1.04, 0.95, 14.6], [-1.82, 7.83, 14.66], [4.72, 3.21, 14.66], [0.55, 8.24, 14.73], [5.5, 7.94, 14.81], [5.99, 1.17, 14.82], [1.45, 5.92, 14.89], [5.76, 4.56, 16.37], [1.45, 2.45, 16.44], [8.77, 2.27, 16.46], [2.72, 7.07, 16.58], [4.91, 0.0, 16.67], [-1.64, 4.63, 16.67], [3.82, 2.18, 16.76], [-2.23, 6.98, 16.88], [5.09, 6.81, 16.9], [0.78, 4.7, 16.97], [5.09, 3.34, 18.44], [0.55, 8.09, 18.51], [1.04, 1.32, 18.53], [5.99, 1.01, 18.6], [8.37, 1.42, 18.67], [1.82, 6.05, 18.67], [5.5, 8.3, 18.74], [7.44, 3.73, 18.82], [4.17, 5.53, 18.83], [-1.82, 8.23, 18.9], [0.94, 4.63, 20.38], [4.71, 0.14, 20.51], [4.14, 2.52, 20.5], [7.36, 6.64, 20.58], [1.71, 2.35, 20.65], [4.92, 6.92, 20.62], [2.49, 7.24, 20.76], [9.06, 2.11, 20.87], [-1.42, 4.51, 20.92], [2.32, 0.01, 20.82], [1.92, 5.65, 22.49], [5.58, 8.39, 22.34], [5.85, 1.0, 22.59], [4.4, 5.55, 22.54], [4.79, 3.25, 22.85], [-1.83, 7.88, 22.64], [7.19, 3.75, 22.83], [2.41, 3.29, 22.76], [-0.46, 5.94, 22.77], [8.19, 1.43, 22.94], [2.97, 0.06, 23.47], [4.88, 7.15, 24.26], [2.53, 7.15, 24.26], [-0.18, 2.97, 23.91], [-1.21, 4.81, 24.61], [4.93, 0.02, 24.47], [7.18, 6.62, 24.82], [4.13, 2.19, 25.04], [1.63, 1.75, 24.52], [9.46, 0.24, 24.81], [0.51, 2.35, 43.62], [0.25, 0.52, 43.83], [2.35, 4.73, 42.34], [1.85, 2.82, 42.31], [0.72, 2.42, 40.7], [-0.9, 3.58, 40.73], [2.37, 4.73, 39.16], [1.84, 2.81, 39.16], [0.73, 2.42, 37.59], [-0.89, 3.58, 37.59], [3.46, 1.65, 36.02], [1.84, 2.81, 36.02], [0.73, 2.42, 34.45], [0.21, 0.5, 34.45], [2.37, 4.73, 32.88], [1.84, 2.81, 32.88], [0.73, 2.41, 31.33], [-0.88, 3.58, 31.32], [2.36, 4.72, 29.79], [1.83, 2.8, 29.76], [0.71, 2.37, 28.19], [-0.91, 3.52, 28.17], [2.13, 4.66, 26.91], [1.9, 2.82, 26.72], [5.96, 0.8, 43.62], [2.43, 8.23, 43.83], [7.8, 3.18, 42.34], [7.31, 1.27, 42.31], [6.17, 0.87, 40.7], [4.56, 2.04, 40.73], [7.82, 3.19, 39.16], [7.29, 1.27, 39.16], [6.18, 0.88, 37.59], [4.57, 2.04, 37.59], [8.91, 0.1, 36.02], [7.29, 1.27, 36.02], [6.18, 0.88, 34.45], [2.39, 8.21, 34.45], [7.82, 3.19, 32.88], [7.29, 1.27, 32.88], [6.18, 0.87, 31.32], [4.58, 2.04, 31.33], [7.79, 3.17, 29.8], [7.29, 1.24, 29.74], [6.17, 0.81, 28.18], [4.66, 2.09, 28.27], [7.5, 2.98, 26.93], [7.21, 1.18, 26.57], [-1.67, 8.52, 43.62], [-1.93, 6.69, 43.83], [3.44, 1.64, 42.34], [-0.33, 8.99, 42.31], [-1.46, 8.59, 40.7], [0.2, 0.49, 40.73], [3.46, 1.65, 39.16], [-0.34, 8.98, 39.16], [-1.45, 8.59, 37.59], [0.21, 0.5, 37.59], [1.27, 7.82, 36.02], [-0.34, 8.98, 36.02], [-1.45, 8.59, 34.45], [-1.98, 6.67, 34.45], [3.46, 1.65, 32.88], [-0.34, 8.98, 32.88], [-1.46, 8.59, 31.31], [0.2, 0.49, 31.29], [3.46, 1.65, 29.78], [-0.35, 8.99, 29.74], [-1.44, 8.64, 28.1], [0.21, 0.49, 28.1], [3.55, 1.75, 26.78], [-0.18, 9.06, 26.63], [3.78, 6.97, 43.62], [3.52, 5.14, 43.83], [8.89, 0.1, 42.34], [5.13, 7.44, 42.31], [3.99, 7.04, 40.7], [2.38, 8.21, 40.73], [8.91, 0.1, 39.16], [5.11, 7.44, 39.16], [4.0, 7.05, 37.59], [2.39, 8.21, 37.59], [6.73, 6.27, 36.02], [5.11, 7.44, 36.02], [4.0, 7.05, 34.45], [3.48, 5.12, 34.45], [8.91, 0.1, 32.88], [5.11, 7.44, 32.88], [4.01, 7.05, 31.32], [2.39, 8.2, 31.32], [8.92, 0.09, 29.72], [5.11, 7.43, 29.76], [4.01, 7.04, 28.17], [2.37, 8.15, 28.2], [8.82, 0.08, 26.57], [5.11, 7.44, 26.7], [-0.58, 5.43, 43.62], [-0.84, 3.6, 43.83], [1.26, 7.81, 42.34], [0.76, 5.9, 42.31], [-0.37, 5.5, 40.7], [-1.99, 6.66, 40.73], [1.27, 7.82, 39.16], [0.75, 5.9, 39.16], [-0.36, 5.5, 37.59], [-1.98, 6.67, 37.59], [2.37, 4.73, 36.02], [0.75, 5.9, 36.02], [-0.36, 5.5, 34.45], [-0.89, 3.58, 34.45], [1.27, 7.82, 32.88], [0.75, 5.9, 32.88], [-0.37, 5.5, 31.33], [-1.97, 6.67, 31.31], [1.24, 7.8, 29.81], [0.73, 5.87, 29.74], [-0.45, 5.44, 28.21], [-1.95, 6.7, 28.15], [1.01, 7.62, 26.96], [0.66, 5.8, 26.61], [4.87, 3.89, 43.62], [4.61, 2.06, 43.83], [6.71, 6.27, 42.34], [6.22, 4.36, 42.31], [5.08, 3.96, 40.7], [3.47, 5.12, 40.73], [6.73, 6.27, 39.16], [6.2, 4.35, 39.16], [5.09, 3.96, 37.59], [3.48, 5.12, 37.59], [7.82, 3.19, 36.02], [6.2, 4.35, 36.02], [5.09, 3.96, 34.45], [4.57, 2.04, 34.45], [6.73, 6.27, 32.88], [6.2, 4.35, 32.88], [5.1, 3.96, 31.32], [3.48, 5.13, 31.31], [6.73, 6.3, 29.75], [6.21, 4.37, 29.75], [5.13, 4.01, 28.14], [3.48, 5.13, 28.17], [6.66, 6.31, 26.67], [6.31, 4.39, 26.62]], "relaxed_positions_A": [[1.87, 5.61, 6.57], [5.87, 8.56, 6.67], [5.57, 0.93, 6.62], [4.21, 5.54, 6.75], [4.71, 3.2, 6.81], [-1.84, 7.83, 6.78], [6.94, 3.51, 7.07], [2.18, 3.46, 6.97], [-0.43, 5.98, 6.86], [7.86, 1.27, 6.97], [-0.83, 9.18, 8.29], [4.75, 7.07, 8.37], [2.24, 6.88, 8.45], [-0.58, 2.4, 8.6], [-1.57, 4.6, 8.59], [1.6, 9.25, 8.64], [7.16, 6.83, 8.69], [4.27, 2.35, 8.92], [1.77, 2.19, 8.9], [7.27, 0.12, 8.94], [-1.45, 7.96, 10.48], [7.11, 3.47, 10.51], [4.34, 5.98, 10.5], [-0.54, 5.66, 10.62], [1.82, 6.04, 10.68], [8.34, 1.43, 10.68], [2.22, 3.69, 10.75], [0.87, 8.36, 10.82], [0.89, 0.88, 10.83], [4.74, 3.62, 10.89], [4.17, 9.25, 12.36], [7.99, 4.76, 12.43], [-2.49, 7.17, 12.45], [4.06, 2.02, 12.57], [4.91, 6.94, 12.66], [1.64, 2.31, 12.66], [-0.78, 2.61, 12.75], [2.49, 6.72, 12.87], [1.82, 9.12, 12.89], [5.65, 4.64, 12.96], [8.37, 1.02, 14.44], [2.38, 3.73, 14.51], [-0.9, 5.52, 14.52], [1.04, 0.95, 14.6], [-1.82, 7.83, 14.66], [4.72, 3.21, 14.66], [0.55, 8.24, 14.73], [5.5, 7.94, 14.81], [5.99, 1.17, 14.82], [1.45, 5.92, 14.89], [5.76, 4.56, 16.37], [1.45, 2.45, 16.44], [8.77, 2.27, 16.46], [2.72, 7.07, 16.58], [4.91, 0.0, 16.67], [-1.64, 4.63, 16.67], [3.82, 2.18, 16.76], [-2.23, 6.98, 16.88], [5.09, 6.81, 16.9], [0.78, 4.7, 16.97], [5.09, 3.34, 18.44], [0.55, 8.09, 18.51], [1.04, 1.32, 18.53], [5.99, 1.01, 18.6], [8.37, 1.42, 18.67], [1.82, 6.05, 18.67], [5.5, 8.3, 18.74], [7.44, 3.73, 18.82], [4.17, 5.53, 18.83], [-1.82, 8.23, 18.9], [0.96, 4.64, 20.46], [4.71, 0.14, 20.49], [4.15, 2.55, 20.53], [7.33, 6.64, 20.63], [1.72, 2.31, 20.67], [4.9, 6.94, 20.65], [2.47, 7.22, 20.83], [9.08, 2.11, 20.89], [-1.42, 4.52, 20.92], [2.32, 0.01, 20.8], [1.88, 5.6, 22.48], [5.54, 8.37, 22.4], [5.92, 0.99, 22.51], [4.32, 5.61, 22.68], [4.82, 3.28, 22.81], [-1.85, 7.89, 22.66], [7.19, 3.76, 22.8], [2.44, 3.34, 22.77], [-0.44, 6.0, 22.81], [8.22, 1.42, 22.93], [2.93, 0.19, 23.37], [4.86, 7.19, 24.37], [2.49, 7.27, 24.97], [-0.16, 2.99, 23.9], [-1.21, 4.8, 24.62], [4.9, 0.11, 24.39], [7.16, 6.58, 24.8], [4.24, 2.22, 25.05], [1.68, 1.81, 24.54], [9.62, 0.21, 24.81], [0.71, 2.2, 43.61], [0.45, 0.37, 43.82], [2.55, 4.58, 42.33], [2.05, 2.67, 42.3], [0.92, 2.27, 40.69], [-0.69, 3.43, 40.72], [2.57, 4.59, 39.15], [2.04, 2.67, 39.15], [0.93, 2.27, 37.58], [-0.68, 3.44, 37.58], [3.66, 1.5, 36.01], [2.04, 2.67, 36.01], [0.93, 2.27, 34.44], [0.41, 0.35, 34.44], [2.57, 4.59, 32.87], [2.04, 2.67, 32.87], [0.93, 2.26, 31.32], [-0.68, 3.43, 31.31], [2.56, 4.58, 29.78], [2.04, 2.67, 29.78], [0.9, 2.24, 28.22], [-0.72, 3.39, 28.19], [2.31, 4.51, 26.92], [2.08, 2.67, 26.78], [6.16, 0.66, 43.61], [2.63, 8.08, 43.82], [8.0, 3.04, 42.33], [7.51, 1.13, 42.3], [6.38, 0.73, 40.69], [4.76, 1.89, 40.72], [8.02, 3.04, 39.15], [7.5, 1.12, 39.15], [6.38, 0.73, 37.58], [4.77, 1.89, 37.58], [9.11, -0.04, 36.01], [7.5, 1.12, 36.01], [6.38, 0.73, 34.44], [2.59, 8.06, 34.44], [8.02, 3.04, 32.87], [7.5, 1.12, 32.87], [6.39, 0.72, 31.3], [4.78, 1.9, 31.32], [7.99, 3.02, 29.8], [7.49, 1.09, 29.73], [6.35, 0.65, 28.15], [4.85, 1.96, 28.25], [7.7, 2.86, 26.95], [7.4, 1.07, 26.56], [-1.47, 8.37, 43.61], [-1.73, 6.54, 43.82], [3.64, 1.5, 42.33], [-0.13, 8.84, 42.3], [-1.26, 8.44, 40.69], [0.4, 0.35, 40.72], [3.66, 1.5, 39.15], [-0.14, 8.84, 39.15], [-1.25, 8.44, 37.58], [0.41, 0.35, 37.58], [1.48, 7.67, 36.01], [-0.14, 8.84, 36.01], [-1.25, 8.44, 34.44], [-1.78, 6.52, 34.44], [3.66, 1.5, 32.87], [-0.14, 8.84, 32.87], [-1.25, 8.45, 31.29], [0.41, 0.35, 31.29], [3.67, 1.51, 29.77], [-0.14, 8.86, 29.72], [-1.15, 8.49, 28.03], [0.44, 0.35, 28.11], [3.71, 1.6, 26.78], [0.1, 8.9, 26.57], [3.98, 6.83, 43.61], [3.72, 5.0, 43.82], [9.09, -0.05, 42.33], [5.33, 7.3, 42.3], [4.19, 6.9, 40.69], [2.58, 8.06, 40.72], [9.11, -0.04, 39.15], [5.31, 7.29, 39.15], [4.2, 6.9, 37.58], [2.59, 8.06, 37.58], [6.93, 6.13, 36.01], [5.31, 7.29, 36.01], [4.2, 6.9, 34.44], [3.68, 4.98, 34.44], [9.11, -0.04, 32.87], [5.31, 7.29, 32.87], [4.21, 6.91, 31.31], [2.58, 8.05, 31.3], [9.13, -0.06, 29.71], [5.32, 7.29, 29.76], [4.19, 6.92, 28.19], [2.56, 8.0, 28.17], [9.04, 0.0, 26.59], [5.3, 7.37, 26.75], [-0.38, 5.28, 43.61], [-0.64, 3.46, 43.82], [1.46, 7.67, 42.33], [0.96, 5.76, 42.3], [-0.17, 5.36, 40.69], [-1.79, 6.52, 40.72], [1.48, 7.67, 39.15], [0.95, 5.75, 39.15], [-0.16, 5.36, 37.58], [-1.78, 6.52, 37.58], [2.57, 4.59, 36.01], [0.95, 5.75, 36.01], [-0.16, 5.36, 34.44], [-0.68, 3.44, 34.44], [1.48, 7.67, 32.87], [0.95, 5.75, 32.87], [-0.17, 5.36, 31.31], [-1.77, 6.53, 31.3], [1.45, 7.66, 29.74], [0.93, 5.73, 29.74], [-0.24, 5.32, 28.18], [-1.74, 6.58, 28.13], [1.44, 7.42, 26.64], [0.82, 5.6, 26.59], [5.07, 3.74, 43.61], [4.81, 1.91, 43.82], [6.91, 6.12, 42.33], [6.42, 4.21, 42.3], [5.28, 3.81, 40.69], [3.67, 4.98, 40.72], [6.93, 6.13, 39.15], [6.4, 4.21, 39.15], [5.29, 3.82, 37.58], [3.68, 4.98, 37.58], [8.02, 3.04, 36.01], [6.4, 4.21, 36.01], [5.29, 3.82, 34.44], [4.77, 1.89, 34.44], [6.93, 6.13, 32.87], [6.4, 4.21, 32.87], [5.3, 3.82, 31.3], [3.68, 4.99, 31.31], [6.94, 6.16, 29.73], [6.41, 4.24, 29.75], [5.32, 3.88, 28.12], [3.68, 5.0, 28.16], [6.8, 6.22, 26.69], [6.52, 4.29, 26.62]], "largest_force_eV_per_A": 0.061}, "notes_on_the_results": {"warnings": ["The joined cell has rearranged, moving an atom of O in La₂O₃ by 2.3 Å, and another search could end elsewhere."]}, "run_times": ["structure search with the learned potential PET-MAD and D3 (244 atoms): 798 s on 16 vCPUs (AMD EPYC).", "r²SCAN+rVV10 potentials and edges of a bulk crystal in our DFT code, 2 runs (2 to 40 atoms): 6 to 14 s each on 16 vCPUs (AMD EPYC).", "HSE06 band edges of a bulk crystal in our DFT code (40 atoms): 18 s on 60 vCPUs (AMD EPYC).", "HSE06 band edges of a bulk crystal in our DFT code (2 atoms): 4 s on 16 vCPUs (AMD EPYC).", "r²SCAN+rVV10 relaxation of a slab in our DFT code, 5 runs (100 to 244 atoms): 60 to 1,485 s each on 16 vCPUs (AMD EPYC, Intel Xeon).", "r²SCAN+rVV10 single point of a slab in our DFT code, 5 runs (100 to 244 atoms): 42 to 386 s each on 16 vCPUs (AMD EPYC, Intel Xeon)."]}